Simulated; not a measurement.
{"formula": "Sc2Zr3Sn4", "space_group": "P2_1/c", "property": "plasma frequency and Fermi velocity", "method": {"name": "r²SCAN", "program": "The DFT code and BoltzTraP2 26.3.1", "known_error": "In our tests on 28 metals, its plasma frequencies missed the measured ones by 13% in the median and were mostly too high, most of all in the magnets Fe and FeSn, at 1.7 and 2.6 times the measured."}, "notes": ["BoltzTraP2 interpolated the bands from 1055 irreducible k-points. The sums over the Fermi surface are at 300 K, without spin–orbit coupling. The plasma frequency is Drude's, unscreened. All electrons are taken to have one mean free path λ, which isn't calculated. Correlations that make electrons heavier are left out."], "values": {"plasma_frequency_eV": 1.93, "rms_fermi_velocity_1e5_m_per_s": 2.33, "resistivity_times_mean_free_path_1e-16_ohm_m2": 32.9, "lowest_plasma_frequency_eV": 1.69, "highest_plasma_frequency_eV": 2.17, "resistivity_times_mean_free_path_along_best_axis_1e-16_ohm_m2": 27.1, "resistivity_times_mean_free_path_along_worst_axis_1e-16_ohm_m2": 39.8}, "structure": {"cell": {"a": 7.766, "b": 7.772, "c": 7.486, "beta": 110.96}, "sites": [["Sc", "4e", 0.317, 0.1708, 0.4478], ["Zr", "2a", 0, 0, 0], ["Zr", "4e", 0.2469, 0.6801, 0.2573], ["Sn", "4e", 0.0284, 0.139, 0.6432], ["Sn", "4e", 0.4192, 0.5272, 0.6609]], "relaxed_in": "r²SCAN", "starting_structure": "a guess, made by putting other elements into a known structure and scaling its cell"}, "ground_state": {"method": "r²SCAN", "program": "dft", "energy_above_hull_meV_per_atom": 36, "magnetic_order": "none"}, "notes_on_the_results": {"notes": ["The plasma frequency is 2.17 eV along b, 1.91 at 15° from [10−1] and 1.69 at 13° from [101], with a root mean square of 1.93. On their own k-mesh, these sums have 0.62 states per eV and atom at the Fermi level.", "The resistivity times λ is 27.1 × 10⁻¹⁶ Ω m² along b, 34.2 at 9° from [10−1] and 39.8 at 7° from [101], with a harmonic mean of 32.9."]}, "run_times": {"this_property": ["r²SCAN single point with band energies, 7 runs (18 atoms, 120 k-points): from 15 s (bands at 62 k-points) to 95 s (bands at 1,055 k-points) on 16 vCPUs, summing to 5.5 min.", "BoltzTraP2, band interpolation and Boltzmann transport, 4 runs (18 atoms, 9 bands): from 2 s (62 irreducible k-points) to 6 s (1,055 irreducible k-points) on 4 vCPUs (AMD EPYC), summing to 12 s.", "Together these used 89 vCPU-minutes."]}}